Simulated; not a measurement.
{"material": "Pm-3m Sc₃InN(110) on Pnma LaYO₃(001)", "family": "metals on semiconductors and insulators", "design": {"substrate": "LaYO3", "film": "Sc3InN", "fit": 1}, "method": "One abrupt interface between two stoichiometric slabs in vacuum, at 0 K, with the film strained to the substrate. Indices are on the axes of each space group's standard setting. Each crystal was relaxed beforehand in r²SCAN+rVV10 in VASP. The learned potential PET-MAD ranked its faces and endings, and with D3 chose the arrangement, and but for magnetic metals and some other magnets set the film's thinning and inner displacements and each slab's far face, which DFT holds as they are. r²SCAN+rVV10 in our DFT code (PAW, 480 eV, dipole correction) relaxed up to 6 Å on each side of the interface, and the same atoms of each slab alone, for up to three pairs of endings. The values are those of the pair with the highest work of separation less the cost of its two cuts, which is the potential's less what the bare slabs gain in DFT. That pair's bare substrate is then looked up in a table, made once beforehand, of the slabs that this library's calculations relaxed for the same cut of that face. The lowest in the same cell and on the same k-mesh is taken, unless one on another mesh, or in a smaller cell that tiles this one, is clearly lower. Any with more paired anions is passed over. The table's slab is run as it stands, in this cell and on this k-mesh, and here it's 0.09 J/m² lower than the search's own. So the work of separation, the substrate's bare levels and the dipole are that slab's. The bare film is the search's own, and may not be its lowest. The field that carries the joined cell's band edges to the interface is still fitted with the search's own slab. Band edges are those of the unstrained bulk crystals in HSE06, plus any spin–orbit shift, lined up by the atoms' potentials in each slab's middle, and followed to the interface along any field there. The spin–orbit shifts of LaYO₃ are from r²SCAN in VASP.", "check_against_measurements": {"summary": "The barriers were compared with published measurements on 249 pairs, whatever face was measured and with a pair's two barriers related by its measured gap, and were 0.45 eV off for electrons and 0.53 for holes (root mean square), with the largest misses on wide gaps. Their differences between two substrates under one metal beat predicting none, though for electrons only narrowly without the gaps of over 5 eV, but those between two metals on one substrate didn't: they were 0.44 eV off against 0.38, though 70% of those measured at 0.2 eV or more had the right sign. The works were compared with those of 62 pairs, mostly from liquid drops on ceramics or glass and then raised by 28% (the median by which the solid metals' calculated surface energies exceed their liquids' measured surface tensions), and were 0.76 J/m² too high on average, most of all on nitrides, SiC and diamond, and their differences were worse than predicting none (1.04 against 0.54 J/m²). The dipole is unchecked. Where two metals' barriers were calculated to differ by 0.65 eV or more, the measured difference was typically a third of that, so a ranking of metals is the calculation's, and may not hold in real contacts. The 25 electron barriers that were calculated at 0.6 eV or less, with 1.5 eV or more for holes, were 0.5 eV too low on average. About a fifth of the library was added after this comparison: most of its magnets, ordered alloys and semimetals, every crystal of over 24 atoms, and those with Pr, Nd or a noble gas. Eleven electron barriers with those metals, seven of them Cr's, were then 0.77 eV off, or 0.43 without Cr on BN, which was 2.2 eV too low. Three more were stopped unfinished.", "properties": {"electron barrier": {"bar": "missed, with an error in a change of substrate of 0.63 eV, against a bar of 0.40 and 1.31 for predicting no change", "least_change_taken_as_resolved": "0.65 eV"}, "hole barrier": {"bar": "missed, with an error in a change of substrate of 0.80 eV, against a bar of 0.40 and 1.71 for predicting no change", "least_change_taken_as_resolved": "0.8 eV"}}, "failed": {"a barrier's change between two metals on one substrate": "an error of 0.44 eV, against a bar of 0.40 and 0.38 for predicting no change", "work of separation": "an error in a change of 1.04 J/m², against a bar of 0.45 and 0.54 for predicting no change"}}, "known_limit": "Against measurements of liquid metals on crystals with a gap, this method's works of separation did worse than predicting no change. They are those of ideal, clean faces, and can be many times the measured ones, above all on diamond, SiC and nitrides.", "warnings": ["Nothing tests how far the two crystals would react in time, or whether this interface could be grown. Other faces, endings or oxygen contents can give very different values."], "caution": "Some of these results are doubtful; see the notes after them.", "substrate": {"formula": "LaYO3", "space_group": "Pnma", "lattice_lengths_A": [6.075, 8.487, 5.868], "face": "(001)", "cells_in_the_ending": 1, "outer_planes_before_relaxing": "O₂, O at 0.4 Å, La₂Y₂ at 1.1 Å, O at 1.9 Å", "on_the_relaxed_bare_face": "each element's outermost atom lies at a depth of 0.0 Å for O, 0.5 Å for La and 0.8 Å for Y", "hse06_gap_eV": 6.29, "r2scan_rvv10_gap_without_spin_orbit_coupling_eV": 4.99, "spin_orbit_coupling_included": true, "bare_ionisation_energy_eV": 6.17, "bare_electron_affinity_eV": -0.12}, "film": {"formula": "Sc3InN", "space_group": "Pm-3m", "lattice_lengths_A": [4.453, 4.453, 4.453], "face": "(110)", "cells_in_the_ending": 1, "outer_planes_before_relaxing": "Sc, ScInN at 1.6 Å (the cut goes through a plane of Sc₂, and leaves it partly filled, with Sc)", "on_the_relaxed_bare_face": "each element's outermost atom lies at a depth of 0.0 Å for Sc, 1.4 Å for N and 1.5 Å for In", "note": "The lattice lengths are the unstrained crystal's, and the bare levels the strained film's.", "bare_work_function_eV": 3.0}, "fit": "2 cells of Sc₃InN(110) on 1 of LaYO₃(001), with [1-10] along [100], in 51.6 Å² and 110 atoms; the film is strained by −3.5% and −4.7% in the plane and +2.7% along its normal", "values": {"electron_barrier_eV": 1.16, "hole_barrier_eV": 5.13, "work_of_separation_J_per_m2": 2.12, "shortest_distance_across_A": 2.03, "interface_dipole_eV": 1.96}, "standard_errors": {"electron_barrier_eV": 0.09, "hole_barrier_eV": 0.09, "interface_dipole_eV": 0.09}, "definitions": {"electron_barrier_eV": "The substrate's conduction edge less the Fermi level.", "hole_barrier_eV": "The Fermi level less the substrate's valence edge.", "work_of_separation_J_per_m2": "The energy to part the interface into two relaxed slabs, with the film still strained.", "shortest_distance_across_A": "The shortest distance between an atom of the substrate and one of the film.", "interface_dipole_eV": "How far joining raises the film's levels against the substrate's, from where a common vacuum level puts them.", "standard_errors": "Rough allowances for tied endings, a field in a slab, charge in r²SCAN's bands or a semimetal's gap on the k-mesh. They aren't statistical, and leave out the method's own error."}, "search": ["the learned potential PET-MAD, with D3's dispersion, relaxed 32 placings, and has a work of separation of 2.38 J/m² for this one, against its own bare slabs", "LaYO₃ ends, before relaxing and in one cell of its face, in O₂, O at 0.4 Å, La₂Y₂ at 1.1 Å, O at 1.9 Å", "Sc₃InN ends, before relaxing and in one cell of its face, in Sc, ScInN at 1.6 Å (the cut goes through a plane of Sc₂, and leaves it partly filled, with Sc)"], "other_endings": [], "bonding": "shortest distance across 2.03 Å (Sc–O, the film's atom first); contacts within 1.17 times their covalent radii and 0.7 Å of both atoms' shortest: Sc–O 11.6 per nm² at 2.03–2.36 Å, N–La 1.9 per nm² at 3.01 Å, In–Y 3.9 per nm² at 3.74 Å", "structure": {"cell_A": [[6.075, 0.0, 0.0], [0.0, 8.487, 0.0], [0.0, 0.0, 46.08]], "symbols": "O O O La Y Y La O O O O O O La Y Y La O O O O O O La Y Y La O O O O O O La Y Y La O O O O O O La Y Y La O O O O O O La Y Y La O O O O O O La Y Y La O O O Sc Sc In N Sc Sc Sc In N Sc Sc Sc In N Sc Sc Sc In N Sc Sc Sc In N Sc Sc Sc In N Sc Sc Sc In N Sc Sc Sc In N Sc", "substrate_atoms": 70, "positions_from_the_learned_potential_A": [[2.26, 4.06, 6.66], [2.26, 0.18, 6.66], [0.55, 6.37, 7.07], [3.26, 2.12, 7.37], [0.22, 8.47, 7.52], [0.23, 4.27, 7.52], [2.94, 6.37, 7.19], [5.65, 2.12, 7.66], [4.31, 4.89, 8.56], [4.3, 7.84, 8.55], [1.01, 4.53, 9.48], [1.01, 8.21, 9.48], [2.72, 2.12, 9.61], [5.75, 6.36, 10.24], [3.07, 8.47, 10.34], [3.07, 4.26, 10.34], [0.36, 2.12, 10.52], [3.39, 6.37, 11.12], [4.9, 3.66, 11.5], [4.9, 0.59, 11.5], [1.86, 3.66, 12.18], [1.86, 0.59, 12.18], [0.36, 6.37, 12.54], [3.34, 2.12, 13.21], [0.0, 0.0, 13.3], [0.0, 4.24, 13.3], [2.74, 6.37, 13.4], [5.71, 2.12, 14.07], [4.22, 4.83, 14.43], [4.22, 7.9, 14.43], [1.18, 4.83, 15.11], [1.18, 7.9, 15.11], [2.67, 2.12, 15.47], [5.77, 6.37, 16.14], [3.04, 0.0, 16.24], [3.04, 4.24, 16.24], [0.3, 2.12, 16.33], [3.4, 6.37, 17.0], [4.9, 3.66, 17.36], [4.9, 0.59, 17.36], [1.86, 3.66, 18.04], [1.86, 0.59, 18.04], [0.36, 6.37, 18.41], [3.34, 2.12, 19.08], [0.0, 0.0, 19.17], [0.0, 4.24, 19.17], [2.74, 6.37, 19.26], [5.71, 2.12, 19.93], [4.22, 4.83, 20.3], [4.22, 7.9, 20.3], [1.24, 4.82, 21.0], [1.24, 7.91, 21.01], [2.69, 2.12, 21.47], [5.71, 6.36, 21.87], [3.06, 0.0, 22.2], [3.06, 4.24, 22.19], [0.32, 2.12, 22.04], [3.37, 6.36, 23.01], [5.2, 3.98, 22.89], [5.2, 0.27, 22.89], [2.04, 3.77, 24.24], [2.04, 0.47, 24.24], [0.33, 6.36, 24.95], [2.95, 2.12, 25.75], [6.02, 0.07, 24.84], [6.02, 4.18, 24.84], [2.74, 6.36, 25.28], [5.37, 2.12, 25.39], [4.29, 4.78, 26.21], [4.29, 7.95, 26.21], [2.88, 2.12, 39.42], [0.97, 0.0, 38.34], [4.09, 0.0, 37.94], [1.26, 2.12, 38.1], [5.65, 2.12, 36.59], [2.59, 2.12, 36.4], [4.2, 0.0, 34.86], [1.12, 0.0, 34.86], [4.18, 2.12, 34.86], [2.67, 2.13, 33.27], [5.71, 2.13, 33.27], [1.15, 0.01, 31.65], [4.16, 0.0, 31.66], [1.13, 2.12, 31.63], [5.57, 2.12, 30.17], [2.55, 2.12, 29.86], [4.06, 8.43, 28.26], [1.17, 8.39, 28.35], [4.2, 2.12, 28.38], [5.95, 2.12, 27.34], [2.88, 6.37, 39.42], [0.97, 4.25, 38.34], [4.09, 4.24, 37.94], [1.26, 6.37, 38.1], [5.65, 6.37, 36.59], [2.59, 6.37, 36.4], [4.2, 4.25, 34.86], [1.12, 4.25, 34.86], [4.18, 6.37, 34.86], [2.67, 6.37, 33.27], [5.71, 6.37, 33.27], [1.15, 4.24, 31.65], [4.16, 4.24, 31.66], [1.15, 6.37, 31.68], [5.7, 6.37, 30.12], [2.65, 6.37, 30.03], [4.06, 4.3, 28.27], [1.16, 4.34, 28.36], [4.25, 6.36, 28.63], [5.6, 6.36, 27.0]], "relaxed_positions_A": [[2.26, 4.06, 6.66], [2.26, 0.18, 6.66], [0.55, 6.37, 7.07], [3.26, 2.12, 7.37], [0.22, 8.47, 7.52], [0.23, 4.27, 7.52], [2.94, 6.37, 7.19], [5.65, 2.12, 7.66], [4.31, 4.89, 8.56], [4.3, 7.84, 8.55], [1.01, 4.53, 9.48], [1.01, 8.21, 9.48], [2.72, 2.12, 9.61], [5.75, 6.36, 10.24], [3.07, 8.47, 10.34], [3.07, 4.26, 10.34], [0.36, 2.12, 10.52], [3.39, 6.37, 11.12], [4.9, 3.66, 11.5], [4.9, 0.59, 11.5], [1.86, 3.66, 12.18], [1.86, 0.59, 12.18], [0.36, 6.37, 12.54], [3.34, 2.12, 13.21], [0.0, 0.0, 13.3], [0.0, 4.24, 13.3], [2.74, 6.37, 13.4], [5.71, 2.12, 14.07], [4.22, 4.83, 14.43], [4.22, 7.9, 14.43], [1.18, 4.83, 15.11], [1.18, 7.9, 15.11], [2.67, 2.12, 15.47], [5.77, 6.37, 16.14], [3.04, 0.0, 16.24], [3.04, 4.24, 16.24], [0.3, 2.12, 16.33], [3.4, 6.37, 17.0], [4.9, 3.66, 17.36], [4.9, 0.59, 17.36], [1.86, 3.66, 18.04], [1.86, 0.59, 18.04], [0.36, 6.37, 18.41], [3.34, 2.12, 19.08], [0.0, 0.0, 19.17], [0.0, 4.24, 19.17], [2.74, 6.37, 19.26], [5.71, 2.12, 19.93], [4.22, 4.83, 20.3], [4.22, 7.9, 20.3], [1.25, 4.84, 20.96], [1.25, 7.9, 20.96], [2.7, 2.12, 21.41], [5.74, 6.37, 21.94], [3.07, 0.0, 22.18], [3.07, 4.24, 22.18], [0.35, 2.12, 22.09], [3.37, 6.37, 22.98], [5.18, 3.97, 22.88], [5.18, 0.27, 22.88], [1.97, 3.7, 24.11], [1.97, 0.54, 24.11], [0.3, 6.36, 24.77], [2.93, 2.12, 25.64], [5.99, 0.05, 24.85], [5.99, 4.19, 24.85], [2.72, 6.37, 25.27], [5.37, 2.12, 25.35], [4.25, 4.78, 26.17], [4.25, 7.95, 26.17], [2.87, 2.12, 39.41], [0.96, -0.0, 38.33], [4.08, -0.0, 37.93], [1.25, 2.12, 38.09], [5.65, 2.12, 36.57], [2.59, 2.12, 36.39], [4.19, -0.0, 34.85], [1.12, -0.0, 34.85], [4.17, 2.12, 34.85], [2.67, 2.12, 33.25], [5.7, 2.12, 33.25], [1.15, 0.0, 31.63], [4.16, 0.0, 31.64], [1.13, 2.12, 31.61], [5.59, 2.12, 30.14], [2.56, 2.12, 29.87], [4.06, 8.44, 28.25], [1.14, 8.39, 28.38], [4.21, 2.12, 28.37], [5.95, 2.12, 27.29], [2.87, 6.36, 39.41], [0.96, 4.24, 38.33], [4.08, 4.24, 37.93], [1.25, 6.36, 38.09], [5.65, 6.36, 36.57], [2.59, 6.36, 36.39], [4.19, 4.24, 34.85], [1.12, 4.24, 34.85], [4.17, 6.36, 34.85], [2.67, 6.37, 33.25], [5.7, 6.37, 33.25], [1.15, 4.24, 31.63], [4.16, 4.24, 31.64], [1.14, 6.37, 31.66], [5.67, 6.37, 30.11], [2.64, 6.37, 30.01], [4.06, 4.29, 28.25], [1.14, 4.34, 28.38], [4.23, 6.36, 28.6], [5.57, 6.36, 26.99]], "largest_force_eV_per_A": 0.066}, "notes_on_the_results": {"warnings": ["The slab of LaYO₃ carries a field, by which its levels are put 0.63 eV lower at the interface than in its middle. The values are less sure for that.", "The method joins the film to the table's slab again only where under 0.5 J/m² of work is left, so this joined cell is the search's own, and may not be the lowest. A lower one would have a higher work, and could have another line-up and dipole.", "The comparison with measurements had each search's own bare slabs and joined cell, so it doesn't test a work that is found this way.", "The comparison with measurements had no search of the whole zone, and took every spin–orbit shift from r²SCAN, so it doesn't test how the edges of LaYO₃ are found here."]}, "run_times": ["structure search with the learned potential PET-MAD and D3 (110 atoms): 191 s on 16 vCPUs (Intel Xeon).", "r²SCAN+rVV10 potentials and edges of a bulk crystal in our DFT code (20 atoms): 8 s on 16 vCPUs (AMD EPYC).", "HSE06 band edges of a bulk crystal in our DFT code (20 atoms): 29 s on 60 vCPUs (AMD EPYC).", "r²SCAN+rVV10 relaxation of a slab in our DFT code (110 atoms): 656 s on 16 vCPUs (AMD EPYC).", "r²SCAN+rVV10 single point of a slab in our DFT code (110 atoms): 1,347 s on 16 vCPUs (AMD EPYC).", "r²SCAN+rVV10 relaxation of a slab in our DFT code, 2 runs (40 to 70 atoms): 43 to 74 s each on 16 vCPUs (AMD EPYC).", "r²SCAN+rVV10 single point of a slab in our DFT code, 2 runs (40 to 70 atoms): 46 to 119 s each on 16 vCPUs (AMD EPYC).", "r²SCAN+rVV10 single point of the table's slab in our DFT code (70 atoms): 83 s on 16 vCPUs (AMD EPYC).", "HSE06 band edges of LaYO₃, at listed points and over the zone, in our DFT code (20 atoms): 23 s on 16 vCPUs (AMD EPYC)."]}